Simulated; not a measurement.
{"reaction": "MoCl5 + SiH3N(CH3)2 → Mo(N(CH3)2)Cl4 + SiH3Cl", "what": "Exchange of ligands in the gas: Cl on Mo changes places with N(CH3)2 on the Si of SiH3N(CH3)2.", "about": "One reaction of two uncharged molecules in the gas. The first is a precursor for atomic layer or chemical vapour deposition, a fragment of one or the product of its earlier exchanges, and the other a co-reactant, etchant, by-product or radical that it may meet. Such reactions run where doses overlap, and are only analogues of those on a surface. The reaction was listed by rule, so the same pair may react faster in another way, and its molecules may never have been made. Each is taken as a monomer, though some, such as BH3 and many of Al's, dimerise. Formulas show which atoms are joined, and no multiple bonds.", "method": {"program": "PySCF 2.15.1, in Gaussian basis sets with density fitting. Elements beyond Kr have scalar-relativistic core potentials, and lighter ones no relativity.", "search": "The learned potential OrbMol-v2 searched each molecule's shapes, conformers and spins. It sought the path from random guesses with the bonds half made, and by drawing the free molecules together, and followed each saddle down on both sides. Isomers of one complex are taken to interconvert freely.", "structures": "The lowest few forms of each molecule and the lowest path's saddles were relaxed in ωB97X-D3(BJ), in def2-TZVP with def2-SVP on C and H. So were that path's intermediates, and the reactants' complex and the deepest one where the potential binds them by over 34 kJ/mol, in one whole spin. That functional also gave the harmonic vibrations (by finite differences), the dipoles, the Mayer bond orders and the Hirshfeld charges, whose free atoms are spherical, spin-restricted Hartree–Fock ones.", "energies": "Single points on those structures in def2-TZVPD, with no counterpoise correction. ωB97M-V is the main method, and each molecule has the spin that is lowest in it. Open shells are unrestricted, and so is a singlet saddle, pair's complex or molecule with a partly filled d shell, where ωB97X-D3(BJ) finds that lower. Those states were tested for stability only in that functional, from which the others start. The d⁰ molecules of Cr, Ru and Os were tested too, unless a doubt says otherwise, but are taken as open shells only where all four functionals prefer that by 8 kJ/mol or more, since exact exchange favours it. Other singlet molecules are restricted and untested. r²SCAN has no exact exchange, and usually puts barriers too low. Spin–orbit coupling is left out, but for the levels of free O, OH and halogen atoms, which are from separate first-order PBE0 runs in our DFT code.", "thermal_terms": "Ideal gases at 1 bar, of rigid rotors with unscaled harmonic vibrations, each in one conformer. The entropy of modes under about 100 cm⁻¹ is damped by Grimme's formula. All the methods share these terms.", "rates": "Transition-state theory from the free reactants over each saddle, with Eckart's tunnelling. That is in series with their meeting, as hard spheres 5 Å across, and with the products' parting, by detailed balance with such a meeting (or for a single product, with its falling apart at kT/h). They're forward rates, in the limit of high pressure, with any complex in a steady state. An error of 10 kJ/mol changes one eightfold at 300 °C. The shared entropies' error can be tenfold too, and isn't in the spread."}, "known_errors": ["Against measurements on small molecules, ωB97M-V missed three of our five marks. Its reaction enthalpies are off by 7 kJ/mol on average (8%) in 27 cases with no transition metal, which passed, and by 20 (24%) in 14 with one, which missed. Its 16 rates of abstraction are off threefold on average, which passed. Its 12 other rates are off twentyfold, and their changes between like cases by 106%, which missed. The worst are its only two of transition metals: Ti(NMe2)4 with NH3 is ten million times too slow, for no known reason, and Fe(CO)4 with H2, which changes spin, 20,000 times too fast. Its 20 activation energies are off by 7 kJ/mol (42%), which missed. In that order CCSD(T), which lacks that Ti case, is off by 6%, 16%, elevenfold, eightfold and 21%. Four more cases have no calculated rate. Nearly all the rates are of silanes and germanes, and none is of Mo, W, Ru, Rh or Ir, nor of an exchange between centres, a silylation, an addition to an oxo or a transfer of O.", "In 47 random cases with a rate, most of them small, a separate search from other random starts gave one over ten times higher in 1 (2%), by 300,000 times, and over ten times lower in 2.", "DFT refines only the potential's lowest saddle for a stage, unless that fails. "], "molecules": {"MoCl5": {"spin": "doublet", "reacting_bonds": ["Mo–Cl 2.28 Å, order 1.13"], "charges_e": ["Mo +0.65"], "dipole_D": 1.23, "symmetry_number": 2}, "SiH3N(CH3)2": {"spin": "singlet", "reacting_bonds": ["Si–N 1.72 Å, order 1.11"], "charges_e": ["Si +0.34"], "dipole_D": 1.06, "symmetry_number": 1}, "Mo(N(CH3)2)Cl4": {"spin": "doublet", "reacting_bonds": ["Mo–N 1.84 Å, order 1.39"], "charges_e": ["Mo +0.70"], "dipole_D": 5.18, "symmetry_number": 2}, "SiH3Cl": {"spin": "singlet", "reacting_bonds": ["Si–Cl 2.05 Å, order 1.13"], "charges_e": ["Si +0.34"], "dipole_D": 1.34, "symmetry_number": 3}}, "reaction_enthalpy_at_298_K_kJ_mol": {"ωB97M-V": -83.2, "PW6B95-D3(BJ)": -79.5, "PBE0-D3(BJ)": -80.5, "r²SCAN-D4": -79.8, "range": "3.7 kJ/mol, 5% of their mean size", "signs": "agree"}, "of_which_zero_point_kJ_mol": -0.9, "reaction_entropy_at_298_K_J_mol_K": -3.2, "ωB97M-V_reaction_free_energy_at_1_bar_kJ_mol": {"100 °C": -81.5, "200 °C": -80.2, "300 °C": -78.9, "400 °C": -77.5}, "paths": [{"whole_spin": "doublet", "tries": 128, "path": "The lowest found. A lower one may exist.", "stages": [{"saddle_between": "the reactants' complex and the products' complex, by descents on the potential, whose saddle is like this one", "imaginary_mode_cm-1": "125i", "enthalpy_over_the_free_reactants_at_298_K_kJ_mol": {"ωB97M-V": 0.6, "PW6B95-D3(BJ)": -4.5, "PBE0-D3(BJ)": 0.3, "r²SCAN-D4": 6.2, "range": "10.7 kJ/mol, of values near zero", "signs": "differ"}, "of_which_zero_point_kJ_mol": 10.6, "entropy_at_298_K_J_mol_K": -218.5, "parting": ["Mo–Cl 2.51 Å, order 0.62", "Si–N 2.07 Å, order 0.53"], "forming": ["Mo–N 2.12 Å, order 0.65", "Si–Cl 2.25 Å, order 0.70"], "charge_on_the_first_reactants_atoms_e": 0.02, "spin_on_them": 1.0, "structure_Å": "Mo 0.00 0.00 0.00; Cl 0.08 2.02 -1.08; Cl 2.19 0.50 1.11; Cl -0.09 -2.05 1.02; Cl -2.16 -0.21 -0.54; Cl 1.36 -0.88 -1.55; C -0.50 0.18 3.01; H -1.35 -0.51 2.88; H 0.41 -0.41 3.16; H -0.67 0.81 3.88; N -0.36 1.05 1.81; C -1.54 1.94 1.78; H -1.50 2.60 2.66; H -1.54 2.55 0.87; H -2.47 1.35 1.82; Si 1.28 2.26 2.17; H 0.81 2.28 3.59; H 0.70 3.31 1.31; H 2.69 2.72 2.37"}], "lowest_complexes_found": [{"what": "the reactants' complex", "enthalpy_over_the_free_reactants_at_298_K_kJ_mol": {"ωB97M-V": -71.3, "PW6B95-D3(BJ)": -71.5, "PBE0-D3(BJ)": -68.6, "r²SCAN-D4": -63.8, "range": "7.7 kJ/mol, 11% of their mean size", "signs": "agree"}, "entropy_at_298_K_J_mol_K": -205.1, "parting": ["Mo–Cl 2.28 Å, order 1.09", "Si–N 1.81 Å, order 0.85"], "forming": ["Mo–N 2.36 Å, order 0.38", "Si–Cl 3.02 Å, order 0.09"], "charge_on_the_first_reactants_atoms_e": -0.12, "spin_on_them": 0.99}]}], "rates": {"°C": [100, 200, 300, 400], "log10_rate_constant_cm3_per_molecule_and_s": {"ωB97M-V": [-17.9, -17.7, -17.5, -17.3], "PW6B95-D3(BJ)": [-17.2, -17.1, -17.0, -16.9], "PBE0-D3(BJ)": [-17.8, -17.6, -17.4, -17.3], "r²SCAN-D4": [-18.7, -18.3, -18.0, -17.8], "range": [1.5, 1.2, 1.0, 0.9]}, "ωB97M-V_log10_chance_per_collision": [-8.4, -8.2, -8.0, -7.9], "ωB97M-V_limited_at_300_°C_by": "a saddle", "ωB97M-V_tunnelling_factor_at_the_highest_saddle": [1.0, 1.0, 1.0, 1.0]}, "doubts": ["Some of these results are doubtful; see the notes after them."], "notes_on_the_results": {"doubts": ["Its highest saddle lies below the free reactants in electronic energy, where transition-state theory overstates the rate. No barrier was sought on the way into the complex before it."]}, "run_times": ["search over shapes, conformers and spins, with the learned potential OrbMol-v2, 4 runs (5 to 14 atoms): 12 to 43 s each on 4 vCPUs (AMD EPYC, Intel Xeon).", "ωB97X-D3(BJ) relaxations and vibrations, and single points in four functionals, in PySCF (6 atoms): 1,621 s on 16 vCPUs (AMD EPYC).", "ωB97X-D3(BJ) relaxations and vibrations, and single points in four functionals, in PySCF, 2 runs (5 to 13 atoms): 37 to 245 s each on 4 vCPUs (AMD EPYC).", "ωB97X-D3(BJ) relaxations and vibrations, and single points in four functionals, in PySCF (14 atoms): 4,722 s on 8 vCPUs (AMD EPYC).", "search for a reaction's path, with the learned potential OrbMol-v2, 2 runs (19 atoms): 529 to 574 s each on 16 vCPUs (AMD EPYC).", "ωB97X-D3(BJ) saddle search and vibrations, and single points in four functionals, in PySCF (19 atoms): 5,577 s on 16 vCPUs (AMD EPYC).", "ωB97X-D3(BJ) relaxation of a complex, its vibrations, and single points in four functionals, in PySCF (19 atoms): 5,185 s on 16 vCPUs (AMD EPYC)."]}